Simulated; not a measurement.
{"formula": "Zr2NiBi", "space_group": "P2_1/m", "property": "plasma frequency and Fermi velocity", "method": {"name": "r²SCAN", "program": "The DFT code and BoltzTraP2 26.3.1", "known_error": "In our tests on 28 metals, its plasma frequencies missed the measured ones by 13% in the median and were mostly too high, most of all in the magnets Fe and FeSn, at 1.7 and 2.6 times the measured."}, "notes": ["BoltzTraP2 interpolated the bands from 462 irreducible k-points. The sums over the Fermi surface are at 300 K, without spin–orbit coupling. The plasma frequency is Drude's, unscreened. All electrons are taken to have one mean free path λ, which isn't calculated. Correlations that make electrons heavier are left out.", "These are the figures of the magnetic order that is given, and can change much with that order.", "The remaining notes are on the crystal's structure and ground state.", "r²SCAN can give a metal moments that are too large, or that the real one lacks, and can choose the wrong order."], "caution": "The crystal's structure or ground state is in some doubt; see the notes after the results.", "structure": {"cell": {"a": 5.804, "b": 3.855, "c": 7.85, "beta": 108.14}, "sites": [["Zr", "2e", 0.1656, 0.25, 0.4047], ["Zr", "2e", 0.7685, 0.25, 0.9488], ["Ni", "2e", 0.1083, 0.25, 0.7872], ["Bi", "2e", 0.6094, 0.25, 0.2861]], "relaxed_in": "r²SCAN", "starting_structure": "a guess, made by putting other elements into another crystal's structure, and relaxing or resizing it with learned potentials"}, "values": {"plasma_frequency_eV": 2.61, "rms_fermi_velocity_1e5_m_per_s": 2.87, "resistivity_times_mean_free_path_1e-16_ohm_m2": 21.8, "lowest_plasma_frequency_eV": 1.7, "highest_plasma_frequency_eV": 3.41, "resistivity_times_mean_free_path_along_best_axis_1e-16_ohm_m2": 13.0, "resistivity_times_mean_free_path_along_worst_axis_1e-16_ohm_m2": 50.3}, "ground_state": {"method": "r²SCAN", "program": "dft", "energy_above_hull_meV_per_atom": 81, "magnetic_order": "antiferromagnetic", "kind_of_order_is_decided_in_this_method": false}, "notes_on_the_results": {"notes": ["The plasma frequency is 3.41 eV along b, 2.43 at 11° from a and 1.70 at 11° from the normal to the ab plane, with a root mean square of 2.61. On their own k-mesh, these sums have 0.66 states per eV and atom at the Fermi level.", "The resistivity times λ is 13.0 × 10⁻¹⁶ Ω m² along b, 24.8 at 8° from a and 50.3 at 8° from the normal to the ab plane, with a harmonic mean of 21.8.", "The remaining notes are on the crystal's structure and ground state.", "The magnetic order is undecided, since the lowest states are too close to rank with confidence."]}, "run_times": {"this_property": ["r²SCAN single point with band energies, 6 runs (16 atoms, 294 k-points, spin-polarised): from 49 s (bands at 72 k-points) to 2.5 min (bands at 320 k-points) on 16 vCPUs (AMD EPYC), summing to 8.7 min.", "BoltzTraP2, band interpolation and Boltzmann transport, 3 runs (16 atoms, 26 bands): from 5 s (72 irreducible k-points) to 6 s (462 irreducible k-points) on 4 vCPUs (AMD EPYC), summing to 17 s.", "Together these used 2.3 vCPU-hours."]}}